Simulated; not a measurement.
{"material": "R-3m RbErO₂(10-14) on Pnma SnS(100)", "family": "junctions of semiconductors and insulators", "design": {"substrate": "SnS", "film": "RbErO2", "fit": 1}, "method": "One abrupt interface between two stoichiometric slabs in vacuum, at 0 K, with the film strained to the substrate. Indices are on the axes of each space group's standard setting. Each crystal was relaxed beforehand in r²SCAN+rVV10 in VASP. The learned potential PET-MAD ranked its faces and endings, and with D3 chose the arrangement, and but for magnetic metals and some other magnets set the film's thinning and inner displacements and each slab's far face, which DFT holds as they are. r²SCAN+rVV10 in our DFT code (PAW, 480 eV, dipole correction) relaxed up to 6 Å on each side of the interface, and the same atoms of each slab alone, for up to three pairs of endings. The values are those of the pair with the highest work of separation less the cost of its two cuts, which is the potential's less what the bare slabs gain in DFT. Band edges are those of the unstrained bulk crystals in HSE06, plus any spin–orbit shift from r²SCAN in VASP, lined up by the atoms' potentials in each slab's middle, and followed to the interface along any field there.", "check_against_measurements": {"summary": "The valence offsets were compared with published measurements on 103 pairs, whatever face was measured, and the conduction offsets on 40, many of them derived from measured gaps. They were 0.91 and 0.93 eV off (root mean square). Half of the valence offsets were within 0.38 eV, but 19 missed by over 1 eV, and the worst by 3.9 eV. Sorted afterwards, those with a face that is said to be made neutral by a partly filled plane, or with a warning of a field, did no better than predicting no change, and those with a gap of over 6 eV were about 1.2 eV off. The work and the dipole are unchecked. About a fifth of the library was added after this comparison: most of its magnets, ordered alloys and semimetals, every crystal of over 24 atoms, and those with Pr, Nd or a noble gas.", "properties": {"valence offset": {"bar": "missed, with a mean error in a change of 0.92 eV, against a bar of 0.35 and 1.76 for predicting no change", "least_change_taken_as_resolved": "0.95 eV"}, "conduction offset": {"bar": "missed, with a mean error in a change of 0.70 eV, against a bar of 0.35 and 1.42 for predicting no change", "least_change_taken_as_resolved": "0.95 eV"}}}, "known_limit": "Where our DFT code holds a lanthanide's 4f shell in the core, it uses pslibrary's PAW files with an added f projector. That projector was set by agreement with VASP, so a repeat in VASP isn't wholly independent.", "warnings": ["The 4f electrons of Er are held in the core, as for a trivalent atom, by pslibrary's PAW files with an added f projector that was set by agreement with VASP.", "Nothing tests how far the two crystals would react in time, or whether this interface could be grown. Other faces, endings or oxygen contents can give very different values."], "substrate": {"formula": "SnS", "space_group": "Pnma", "lattice_lengths_A": [11.164, 3.962, 4.426], "face": "(100)", "cells_in_the_ending": 1, "outer_planes_before_relaxing": "Sn, S at 0.3 Å, S at 2.6 Å, Sn at 2.9 Å", "on_the_relaxed_bare_face": "each element's outermost atom lies at a depth of 0.0 Å for Sn and 0.4 Å for S", "hse06_gap_eV": 1.23, "r2scan_rvv10_gap_without_spin_orbit_coupling_eV": 1.05, "spin_orbit_coupling_included": true, "bare_ionisation_energy_eV": 4.74, "bare_electron_affinity_eV": 3.51}, "film": {"formula": "RbErO2", "space_group": "R-3m", "lattice_lengths_A": [3.425, 3.425, 19.4], "face": "(10-14)", "cells_in_the_ending": 1, "outer_planes_before_relaxing": "RbErO, O at 0.5 Å, RbErO at 2.7 Å", "on_the_relaxed_bare_face": "each element's outermost atom lies at a depth of 0.0 Å for Rb, 0.2 Å for O and 0.5 Å for Er", "note": "The lattice lengths are the unstrained crystal's, and the bare levels the strained film's.", "hse06_gap_eV": 5.09, "r2scan_rvv10_gap_without_spin_orbit_coupling_eV": 4.09, "spin_orbit_coupling_included": true, "bare_ionisation_energy_eV": 4.89, "bare_electron_affinity_eV": -0.2}, "fit": "4 cells of RbErO₂(10-14) on 6 of SnS(100), with [20-2-1] along [010], in 105.2 Å² and 224 atoms; the film is strained by +4.5% and −3.1% in the plane and −0.7% along its normal", "values": {"valence_offset_eV": -2.11, "conduction_offset_eV": 1.75, "work_of_separation_J_per_m2": 0.57, "shortest_distance_across_A": 2.17, "interface_dipole_eV": -1.95, "alignment": "straddling (type I), with the lower conduction edge in SnS and the higher valence edge in SnS"}, "standard_errors": {}, "definitions": {"valence_offset_eV": "The film's valence edge less the substrate's.", "conduction_offset_eV": "The film's conduction edge less the substrate's.", "work_of_separation_J_per_m2": "The energy to part the interface into two relaxed slabs, with the film still strained.", "shortest_distance_across_A": "The shortest distance between an atom of the substrate and one of the film.", "interface_dipole_eV": "How far joining raises the film's levels against the substrate's, from where a common vacuum level puts them."}, "search": ["the learned potential PET-MAD, with D3's dispersion, relaxed 32 placings, and has a work of separation of 0.58 J/m² for this one", "SnS ends, before relaxing and in one cell of its face, in Sn, S at 0.3 Å, S at 2.6 Å, Sn at 2.9 Å", "RbErO₂ ends, before relaxing and in one cell of its face, in RbErO, O at 0.5 Å, RbErO at 2.7 Å", "the potential has no spin, and was given Y in place of Er"], "other_endings": [], "bonding": "shortest distance across 2.17 Å (O–Sn, the film's atom first); contacts within 1.17 times their covalent radii and 0.7 Å of both atoms' shortest: O–Sn 1.9 per nm² at 2.17–2.21 Å, Er–S 1.9 per nm² at 3.13–3.16 Å, Rb–S 3.8 per nm² at 3.15–3.50 Å, Rb–Sn 4.8 per nm² at 3.48–3.78 Å, Er–Sn 1.0 per nm² at 3.67 Å", "structure": {"cell_A": [[7.924, 0.0, 0.0], [0.0, 13.278, 0.0], [0.0, 0.0, 56.0]], "symbols": "Sn S S Sn Sn S S Sn Sn S S Sn Sn S S Sn Sn S S Sn Sn S S Sn Sn S S Sn Sn S S Sn Sn S S Sn Sn S S Sn Sn S S Sn Sn S S Sn Sn S S Sn Sn S S Sn Sn S S Sn Sn S S Sn Sn S S Sn Sn S S Sn Sn S S Sn Sn S S Sn Sn S S Sn Sn S S Sn Sn S S Sn Sn S S Sn O Rb Er O O Rb Er O O Rb Er O O Rb Er O O Rb Er O O Rb Er O O Rb Er O O Rb Er O O Rb Er O O Rb Er O O Rb Er O O Rb Er O O Rb Er O O Rb Er O O Rb Er O O Rb Er O O Rb Er O O Rb Er O O Rb Er O O Rb Er O O Rb Er O O Rb Er O O Rb Er O O Rb Er O O Rb Er O O Rb Er O O Rb Er O O Rb Er O O Rb Er O O Rb Er O O Rb Er O O Rb Er O", "substrate_atoms": 96, "positions_from_the_learned_potential_A": [[2.97, 3.97, 7.62], [0.99, 2.23, 7.98], [2.96, 4.43, 10.18], [0.98, 1.74, 10.53], [2.97, 2.77, 13.23], [0.99, 0.07, 13.58], [2.97, 2.28, 15.82], [0.99, 0.56, 16.17], [2.97, 3.87, 18.81], [0.99, 2.14, 19.16], [2.97, 4.36, 21.4], [0.99, 1.66, 21.75], [2.89, 2.77, 24.36], [0.99, 0.14, 24.65], [2.97, 2.18, 27.01], [0.86, 0.7, 27.74], [2.97, 8.39, 7.62], [0.99, 6.66, 7.98], [2.96, 8.86, 10.18], [0.98, 6.16, 10.53], [2.97, 7.2, 13.23], [0.99, 4.5, 13.58], [2.97, 6.71, 15.82], [0.99, 4.98, 16.17], [2.97, 8.3, 18.81], [0.99, 6.57, 19.16], [2.97, 8.78, 21.4], [0.99, 6.08, 21.75], [2.97, 7.16, 24.49], [1.0, 4.51, 24.63], [2.99, 6.88, 27.06], [0.93, 4.78, 27.65], [2.97, 12.82, 7.62], [0.99, 11.09, 7.98], [2.96, 0.01, 10.18], [0.98, 10.59, 10.53], [2.97, 11.62, 13.23], [0.99, 8.92, 13.58], [2.97, 11.13, 15.82], [0.99, 9.41, 16.17], [2.97, 12.72, 18.81], [0.99, 11.0, 19.16], [2.97, 13.21, 21.4], [0.99, 10.51, 21.75], [2.92, 11.73, 24.38], [0.97, 8.92, 24.76], [3.02, 11.15, 27.0], [0.99, 9.46, 27.27], [6.93, 3.97, 7.62], [4.95, 2.23, 7.98], [6.93, 4.43, 10.18], [4.94, 1.74, 10.53], [6.93, 2.77, 13.23], [4.95, 0.07, 13.58], [6.93, 2.28, 15.82], [4.95, 0.56, 16.17], [6.93, 3.87, 18.81], [4.95, 2.14, 19.16], [6.93, 4.36, 21.4], [4.95, 1.66, 21.75], [6.99, 2.85, 24.39], [4.99, 0.13, 24.68], [6.9, 2.47, 27.16], [5.0, 0.52, 27.18], [6.93, 8.39, 7.62], [4.95, 6.66, 7.98], [6.93, 8.86, 10.18], [4.94, 6.16, 10.53], [6.93, 7.2, 13.23], [4.95, 4.5, 13.58], [6.93, 6.71, 15.82], [4.95, 4.98, 16.17], [6.93, 8.3, 18.81], [4.95, 6.57, 19.16], [6.93, 8.78, 21.4], [4.95, 6.08, 21.75], [6.98, 7.11, 24.52], [4.92, 4.54, 24.72], [6.91, 6.58, 27.25], [4.83, 4.94, 27.23], [6.93, 12.82, 7.62], [4.95, 11.09, 7.98], [6.93, 0.01, 10.18], [4.94, 10.59, 10.53], [6.93, 11.62, 13.23], [4.95, 8.92, 13.58], [6.93, 11.13, 15.82], [4.95, 9.41, 16.17], [6.93, 12.72, 18.81], [4.95, 11.0, 19.16], [6.93, 13.21, 21.4], [4.95, 10.51, 21.75], [7.01, 11.7, 24.35], [5.02, 8.87, 24.72], [6.95, 11.21, 26.97], [5.03, 9.39, 27.2], [1.9, 12.85, 48.13], [7.35, 11.19, 48.38], [3.34, 11.19, 47.89], [4.95, 9.53, 47.81], [3.57, 11.19, 45.7], [1.08, 12.85, 45.52], [5.16, 12.85, 45.53], [6.68, 11.19, 45.28], [5.23, 12.83, 43.19], [2.83, 11.21, 42.96], [6.79, 11.21, 42.95], [0.42, 9.58, 42.72], [6.85, 11.17, 40.68], [4.44, 12.86, 40.44], [0.48, 12.87, 40.44], [2.04, 11.24, 40.21], [0.55, 12.83, 38.17], [6.06, 11.21, 37.93], [2.1, 11.21, 37.93], [3.65, 9.58, 37.7], [2.16, 11.17, 35.66], [7.68, 12.86, 35.42], [3.72, 12.87, 35.42], [5.27, 11.24, 35.18], [3.84, 12.9, 33.09], [1.49, 11.21, 32.88], [5.36, 11.22, 32.87], [6.93, 9.57, 32.69], [5.54, 11.22, 30.61], [3.21, 12.76, 30.03], [7.04, 12.81, 30.42], [0.63, 11.25, 30.34], [1.9, 9.53, 48.13], [7.35, 7.87, 48.38], [3.34, 7.87, 47.89], [4.95, 6.21, 47.81], [3.57, 7.87, 45.7], [1.08, 9.53, 45.52], [5.16, 9.53, 45.53], [6.68, 7.87, 45.28], [5.23, 9.51, 43.19], [2.83, 7.89, 42.96], [6.79, 7.89, 42.95], [0.42, 6.27, 42.72], [6.85, 7.85, 40.68], [4.44, 9.55, 40.44], [0.48, 9.55, 40.44], [2.04, 7.92, 40.21], [0.55, 9.51, 38.17], [6.06, 7.89, 37.93], [2.1, 7.89, 37.93], [3.65, 6.27, 37.7], [2.16, 7.85, 35.66], [7.68, 9.55, 35.42], [3.72, 9.55, 35.42], [5.27, 7.92, 35.18], [3.84, 9.57, 33.1], [1.46, 7.91, 32.92], [5.37, 7.9, 32.88], [6.94, 6.22, 32.64], [5.54, 7.92, 30.63], [3.15, 9.53, 30.12], [7.15, 9.56, 30.47], [0.63, 7.87, 30.4], [1.9, 6.21, 48.13], [7.35, 4.55, 48.38], [3.34, 4.55, 47.89], [4.95, 2.89, 47.81], [3.57, 4.55, 45.7], [1.08, 6.21, 45.52], [5.16, 6.21, 45.53], [6.68, 4.55, 45.28], [5.23, 6.19, 43.19], [2.83, 4.57, 42.96], [6.79, 4.57, 42.95], [0.42, 2.95, 42.72], [6.85, 4.53, 40.68], [4.44, 6.23, 40.44], [0.48, 6.23, 40.44], [2.04, 4.61, 40.21], [0.55, 6.19, 38.17], [6.06, 4.57, 37.93], [2.1, 4.57, 37.93], [3.65, 2.95, 37.7], [2.16, 4.53, 35.66], [7.68, 6.23, 35.42], [3.72, 6.23, 35.42], [5.27, 4.61, 35.18], [3.84, 6.23, 33.09], [1.47, 4.6, 32.72], [5.38, 4.59, 32.86], [6.98, 2.92, 32.54], [5.53, 4.59, 30.59], [3.2, 6.32, 30.17], [7.04, 6.32, 30.38], [0.55, 4.61, 29.8], [1.9, 2.89, 48.13], [7.35, 1.23, 48.38], [3.34, 1.23, 47.89], [4.95, 12.85, 47.81], [3.57, 1.23, 45.7], [1.08, 2.89, 45.52], [5.16, 2.89, 45.53], [6.68, 1.23, 45.28], [5.23, 2.87, 43.19], [2.83, 1.25, 42.96], [6.79, 1.25, 42.95], [0.42, 12.9, 42.72], [6.85, 1.21, 40.68], [4.44, 2.91, 40.44], [0.48, 2.91, 40.44], [2.04, 1.29, 40.21], [0.55, 2.87, 38.17], [6.06, 1.25, 37.93], [2.1, 1.25, 37.93], [3.65, 12.9, 37.7], [2.16, 1.21, 35.66], [7.68, 2.91, 35.42], [3.72, 2.91, 35.42], [5.27, 1.29, 35.18], [3.83, 2.93, 33.08], [1.49, 1.24, 32.71], [5.36, 1.27, 32.85], [6.94, 12.91, 32.63], [5.52, 1.27, 30.57], [3.25, 2.95, 30.05], [6.96, 2.92, 30.29], [0.61, 1.29, 29.86]], "relaxed_positions_A": [[2.97, 3.97, 7.62], [0.99, 2.23, 7.98], [2.96, 4.43, 10.18], [0.98, 1.74, 10.53], [2.97, 2.77, 13.23], [0.99, 0.07, 13.58], [2.97, 2.28, 15.82], [0.99, 0.56, 16.17], [2.97, 3.87, 18.81], [0.99, 2.14, 19.16], [2.97, 4.36, 21.4], [0.99, 1.66, 21.75], [2.88, 2.78, 24.37], [0.99, 0.17, 24.66], [2.97, 2.16, 27.01], [0.83, 0.71, 27.76], [2.97, 8.39, 7.62], [0.99, 6.66, 7.98], [2.96, 8.86, 10.18], [0.98, 6.16, 10.53], [2.97, 7.2, 13.23], [0.99, 4.5, 13.58], [2.97, 6.71, 15.82], [0.99, 4.98, 16.17], [2.97, 8.3, 18.81], [0.99, 6.57, 19.16], [2.97, 8.78, 21.4], [0.99, 6.08, 21.75], [2.97, 7.19, 24.47], [1.0, 4.53, 24.66], [3.01, 6.94, 27.03], [0.9, 4.75, 27.69], [2.97, 12.82, 7.62], [0.99, 11.09, 7.98], [2.96, 0.01, 10.18], [0.98, 10.59, 10.53], [2.97, 11.62, 13.23], [0.99, 8.92, 13.58], [2.97, 11.13, 15.82], [0.99, 9.41, 16.17], [2.97, 12.72, 18.81], [0.99, 11.0, 19.16], [2.97, 13.21, 21.4], [0.99, 10.51, 21.75], [2.92, 11.76, 24.38], [0.97, 8.94, 24.75], [3.03, 11.16, 27.02], [0.97, 9.48, 27.26], [6.93, 3.97, 7.62], [4.95, 2.23, 7.98], [6.93, 4.43, 10.18], [4.94, 1.74, 10.53], [6.93, 2.77, 13.23], [4.95, 0.07, 13.58], [6.93, 2.28, 15.82], [4.95, 0.56, 16.17], [6.93, 3.87, 18.81], [4.95, 2.14, 19.16], [6.93, 4.36, 21.4], [4.95, 1.66, 21.75], [6.99, 2.87, 24.41], [4.99, 0.16, 24.68], [6.91, 2.52, 27.19], [5.0, 0.52, 27.18], [6.93, 8.39, 7.62], [4.95, 6.66, 7.98], [6.93, 8.86, 10.18], [4.94, 6.16, 10.53], [6.93, 7.2, 13.23], [4.95, 4.5, 13.58], [6.93, 6.71, 15.82], [4.95, 4.98, 16.17], [6.93, 8.3, 18.81], [4.95, 6.57, 19.16], [6.93, 8.78, 21.4], [4.95, 6.08, 21.75], [6.99, 7.11, 24.53], [4.92, 4.55, 24.74], [6.91, 6.55, 27.27], [4.79, 4.99, 27.24], [6.93, 12.82, 7.62], [4.95, 11.09, 7.98], [6.93, 0.01, 10.18], [4.94, 10.59, 10.53], [6.93, 11.62, 13.23], [4.95, 8.92, 13.58], [6.93, 11.13, 15.82], [4.95, 9.41, 16.17], [6.93, 12.72, 18.81], [4.95, 11.0, 19.16], [6.93, 13.21, 21.4], [4.95, 10.51, 21.75], [7.01, 11.72, 24.32], [5.03, 8.89, 24.71], [6.94, 11.23, 26.92], [5.04, 9.4, 27.19], [1.92, 12.85, 48.03], [7.37, 11.18, 48.29], [3.37, 11.18, 47.8], [4.97, 9.53, 47.72], [3.59, 11.18, 45.6], [1.1, 12.85, 45.42], [5.18, 12.84, 45.44], [6.7, 11.18, 45.19], [5.26, 12.82, 43.1], [2.85, 11.2, 42.86], [6.81, 11.2, 42.86], [0.44, 9.58, 42.62], [6.87, 11.16, 40.59], [4.47, 12.86, 40.35], [0.5, 12.86, 40.35], [2.06, 11.24, 40.11], [0.57, 12.82, 38.07], [6.08, 11.2, 37.84], [2.12, 11.2, 37.84], [3.68, 9.58, 37.6], [2.18, 11.16, 35.56], [7.7, 12.86, 35.33], [3.74, 12.86, 35.33], [5.29, 11.24, 35.09], [3.86, 12.89, 33.04], [1.49, 11.21, 32.83], [5.36, 11.21, 32.83], [6.91, 9.57, 32.64], [5.54, 11.22, 30.6], [3.23, 12.77, 30.04], [7.02, 12.8, 30.43], [0.58, 11.24, 30.32], [1.92, 9.53, 48.03], [7.37, 7.87, 48.29], [3.37, 7.86, 47.8], [4.97, 6.21, 47.72], [3.59, 7.86, 45.6], [1.1, 9.53, 45.42], [5.18, 9.52, 45.44], [6.7, 7.86, 45.19], [5.26, 9.5, 43.1], [2.85, 7.88, 42.86], [6.81, 7.88, 42.86], [0.44, 6.26, 42.62], [6.87, 7.84, 40.59], [4.47, 9.54, 40.35], [0.5, 9.54, 40.35], [2.06, 7.92, 40.11], [0.57, 9.5, 38.07], [6.08, 7.88, 37.84], [2.12, 7.88, 37.84], [3.68, 6.26, 37.6], [2.18, 7.84, 35.56], [7.7, 9.54, 35.33], [3.74, 9.54, 35.33], [5.29, 7.92, 35.09], [3.86, 9.56, 33.06], [1.47, 7.91, 32.86], [5.37, 7.9, 32.84], [6.92, 6.22, 32.6], [5.52, 7.92, 30.62], [3.14, 9.53, 30.11], [7.11, 9.55, 30.47], [0.57, 7.88, 30.38], [1.92, 6.21, 48.03], [7.37, 4.55, 48.29], [3.37, 4.54, 47.8], [4.97, 2.89, 47.72], [3.59, 4.54, 45.6], [1.1, 6.21, 45.42], [5.18, 6.2, 45.44], [6.7, 4.54, 45.19], [5.26, 6.18, 43.1], [2.85, 4.56, 42.86], [6.81, 4.56, 42.86], [0.44, 2.94, 42.62], [6.87, 4.52, 40.59], [4.47, 6.22, 40.35], [0.5, 6.22, 40.35], [2.06, 4.6, 40.11], [0.57, 6.18, 38.07], [6.08, 4.56, 37.84], [2.12, 4.56, 37.84], [3.68, 2.94, 37.6], [2.18, 4.52, 35.56], [7.7, 6.22, 35.33], [3.74, 6.22, 35.33], [5.29, 4.6, 35.09], [3.86, 6.23, 33.05], [1.49, 4.59, 32.7], [5.38, 4.58, 32.82], [6.96, 2.92, 32.51], [5.53, 4.58, 30.59], [3.2, 6.31, 30.15], [7.01, 6.32, 30.39], [0.49, 4.61, 29.82], [1.92, 2.89, 48.03], [7.37, 1.23, 48.29], [3.37, 1.23, 47.8], [4.97, 12.85, 47.72], [3.59, 1.23, 45.6], [1.1, 2.89, 45.42], [5.18, 2.89, 45.44], [6.7, 1.22, 45.19], [5.26, 2.86, 43.1], [2.85, 1.24, 42.86], [6.81, 1.24, 42.86], [0.44, 12.9, 42.62], [6.87, 1.2, 40.59], [4.47, 2.9, 40.35], [0.5, 2.9, 40.35], [2.06, 1.28, 40.11], [0.57, 2.86, 38.07], [6.08, 1.24, 37.84], [2.12, 1.24, 37.84], [3.68, 12.9, 37.6], [2.18, 1.2, 35.56], [7.7, 2.9, 35.33], [3.74, 2.9, 35.33], [5.29, 1.28, 35.09], [3.86, 2.92, 33.04], [1.51, 1.24, 32.69], [5.37, 1.26, 32.82], [6.92, 12.9, 32.59], [5.53, 1.26, 30.57], [3.28, 2.94, 30.04], [6.95, 2.91, 30.32], [0.56, 1.28, 29.87]], "largest_force_eV_per_A": 0.049}, "run_times": ["structure search with the learned potential PET-MAD and D3 (224 atoms): 374 s on 16 vCPUs (AMD EPYC).", "r²SCAN+rVV10 potentials and edges of a bulk crystal in our DFT code, 2 runs (4 to 8 atoms): 5 to 8 s each on 16 vCPUs (AMD EPYC, Intel Xeon).", "HSE06 band edges of a bulk crystal in our DFT code (8 atoms): 20 s on 16 vCPUs (Intel Xeon).", "HSE06 band edges of a bulk crystal in our DFT code (4 atoms): 30 s on 16 vCPUs (Intel Xeon).", "r²SCAN+rVV10 relaxation of a slab in our DFT code, 3 runs (96 to 224 atoms): 110 to 1,916 s each on 16 vCPUs (AMD EPYC, Intel Xeon).", "r²SCAN+rVV10 single point of a slab in our DFT code (224 atoms): 361 s on 60 vCPUs (Intel Xeon).", "r²SCAN+rVV10 single point of a slab in our DFT code, 2 runs (96 to 128 atoms): 119 to 123 s each on 16 vCPUs (AMD EPYC)."]}